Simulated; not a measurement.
{"material": "P-62m Pd₂Si(11-21) on I4₁22 CdAs₂(110)", "family": "metals on semiconductors and insulators", "design": {"substrate": "CdAs2", "film": "Pd2Si", "fit": 1}, "method": "One abrupt interface between two stoichiometric slabs in vacuum, at 0 K, with the film strained to the substrate. Indices are on the axes of each space group's standard setting. Each crystal was relaxed beforehand in r²SCAN+rVV10 in VASP. The learned potential PET-MAD ranked its faces and endings, and with D3 chose the arrangement, and but for magnetic metals and some other magnets set the film's thinning and inner displacements and each slab's far face, which DFT holds as they are. r²SCAN+rVV10 in our DFT code (PAW, 480 eV, dipole correction) relaxed up to 6 Å on each side of the interface, and the same atoms of each slab alone, for up to three pairs of endings. The values are those of the pair with the highest work of separation less the cost of its two cuts, which is the potential's less what the bare slabs gain in DFT. Band edges are those of the unstrained bulk crystals in HSE06, plus any spin–orbit shift from r²SCAN in VASP, lined up by the atoms' potentials in each slab's middle, and followed to the interface along any field there.", "check_against_measurements": {"summary": "The barriers were compared with published measurements on 249 pairs, whatever face was measured and with a pair's two barriers related by its measured gap, and were 0.45 eV off for electrons and 0.53 for holes (root mean square), with the largest misses on wide gaps. Their differences between two substrates under one metal beat predicting none, though for electrons only narrowly without the gaps of over 5 eV, but those between two metals on one substrate didn't: they were 0.44 eV off against 0.38, though 70% of those measured at 0.2 eV or more had the right sign. The works were compared with those of 62 pairs, mostly from liquid drops on ceramics or glass and then raised by 28% (the median by which the solid metals' calculated surface energies exceed their liquids' measured surface tensions), and were 0.76 J/m² too high on average, most of all on nitrides, SiC and diamond, and their differences were worse than predicting none (1.04 against 0.54 J/m²). The dipole is unchecked. Where two metals' barriers were calculated to differ by 0.65 eV or more, the measured difference was typically a third of that, so a ranking of metals is the calculation's, and may not hold in real contacts. The 25 electron barriers that were calculated at 0.6 eV or less, with 1.5 eV or more for holes, were 0.5 eV too low on average. About a fifth of the library was added after this comparison: most of its magnets, ordered alloys and semimetals, every crystal of over 24 atoms, and those with Pr, Nd or a noble gas. Eleven electron barriers with those metals, seven of them Cr's, were then 0.77 eV off, or 0.43 without Cr on BN, which was 2.2 eV too low. Three more were stopped unfinished.", "properties": {"electron barrier": {"bar": "missed, with an error in a change of substrate of 0.63 eV, against a bar of 0.40 and 1.31 for predicting no change", "least_change_taken_as_resolved": "0.65 eV"}, "hole barrier": {"bar": "missed, with an error in a change of substrate of 0.80 eV, against a bar of 0.40 and 1.71 for predicting no change", "least_change_taken_as_resolved": "0.8 eV"}}, "failed": {"a barrier's change between two metals on one substrate": "an error of 0.44 eV, against a bar of 0.40 and 0.38 for predicting no change", "work of separation": "an error in a change of 1.04 J/m², against a bar of 0.45 and 0.54 for predicting no change"}}, "known_limit": "Against measurements of liquid metals on crystals with a gap, this method's works of separation did worse than predicting no change. They are those of ideal, clean faces, and can be many times the measured ones, above all on diamond, SiC and nitrides. Our DFT code often warns that a k-mesh, which is shifted off Γ, lacks the crystal's symmetry. For 107 bulk crystals with that warning, the HSE06 gaps were within 0.1 eV of VASP's. Its effect on the slabs is untested.", "warnings": ["Nothing tests how far the two crystals would react in time, or whether this interface could be grown. Other faces, endings or oxygen contents can give very different values."], "caution": "Some of these results are doubtful; see the notes after them.", "substrate": {"formula": "CdAs2", "space_group": "I4_122", "lattice_lengths_A": [7.997, 7.997, 4.701], "face": "(110)", "cells_in_the_ending": 2, "outer_planes_before_relaxing": "Cd, As₄ at 1.8 Å, Cd₂ at 2.8 Å", "on_the_relaxed_bare_face": "each element's outermost atom lies at a depth of 0.0 Å for Cd and 1.0 Å for As", "hse06_gap_eV": 0.91, "r2scan_rvv10_gap_without_spin_orbit_coupling_eV": 0.6, "spin_orbit_coupling_included": true, "bare_ionisation_energy_eV": 4.53, "bare_electron_affinity_eV": 3.62}, "film": {"formula": "Pd2Si", "space_group": "P-62m", "lattice_lengths_A": [6.466, 6.466, 3.492], "face": "(11-21)", "cells_in_the_ending": 1, "outer_planes_before_relaxing": "Pd₂Si₂, Pd₃ at 0.6 Å, PdSi at 1.2 Å, Pd₂Si₂ at 2.5 Å", "on_the_relaxed_bare_face": "each element's outermost atom lies at a depth of 0.0 Å for Pd and 0.0 Å for Si", "note": "The lattice lengths are the unstrained crystal's, and the bare levels the strained film's.", "bare_work_function_eV": 5.09}, "fit": "2 cells of Pd₂Si(11-21) on 4 of CdAs₂(110), with [11-2-6] along [001], in 106.3 Å² and 186 atoms; the film is strained by +1.0% and −1.2% in the plane and +0.1% along its normal", "values": {"electron_barrier_eV": 0.27, "hole_barrier_eV": 0.64, "work_of_separation_J_per_m2": 1.22, "shortest_distance_across_A": 2.46, "interface_dipole_eV": 1.2}, "standard_errors": {}, "definitions": {"electron_barrier_eV": "The substrate's conduction edge less the Fermi level.", "hole_barrier_eV": "The Fermi level less the substrate's valence edge.", "work_of_separation_J_per_m2": "The energy to part the interface into two relaxed slabs, with the film still strained.", "shortest_distance_across_A": "The shortest distance between an atom of the substrate and one of the film.", "interface_dipole_eV": "How far joining raises the film's levels against the substrate's, from where a common vacuum level puts them."}, "search": ["the learned potential PET-MAD, with D3's dispersion, relaxed 32 placings, and has a work of separation of 1.35 J/m² for this one", "CdAs₂(110) is made neutral by a partly filled outer plane, and ends, before relaxing and in 2 cells of its face, in Cd, As₄ at 1.8 Å, Cd₂ at 2.8 Å", "Pd₂Si ends, before relaxing and in one cell of its face, in Pd₂Si₂, Pd₃ at 0.6 Å, PdSi at 1.2 Å, Pd₂Si₂ at 2.5 Å"], "other_endings": [], "bonding": "shortest distance across 2.46 Å (Si–As, the film's atom first); contacts within 1.17 times their covalent radii and 0.7 Å of both atoms' shortest: Si–As 0.9 per nm² at 2.46 Å, Pd–As 3.8 per nm² at 2.55–3.01 Å, Pd–Cd 5.6 per nm² at 2.62–2.92 Å", "structure": {"cell_A": [[9.402, 0.0, 0.0], [0.0, 11.309, 0.0], [0.0, 0.0, 48.0]], "symbols": "Cd As As As As Cd Cd As As As As Cd Cd As As As As Cd Cd As As As As Cd Cd As As As As Cd Cd As As As As Cd Cd As As As As Cd Cd As As As As Cd Cd As As As As Cd Cd As As As As Cd Cd As As As As Cd Cd As As As As Cd Cd As As As As Cd Cd As As As As Cd Cd As As As As Cd Cd As As As As Cd Si Pd Pd Pd Pd Pd Pd Si Si Si Pd Pd Pd Pd Pd Pd Si Si Si Pd Pd Pd Pd Pd Pd Si Si Si Pd Pd Pd Pd Pd Pd Si Si Si Pd Pd Pd Pd Pd Pd Si Si Si Pd Pd Pd Pd Pd Pd Si Si Si Pd Pd Pd Pd Pd Pd Si Si Si Pd Pd Pd Pd Pd Pd Si Si Si Pd Pd Pd Pd Pd Pd Si Si Si Pd Pd Pd Pd Pd Pd Si Si", "substrate_atoms": 96, "positions_from_the_learned_potential_A": [[4.72, 11.26, 7.24], [1.86, 1.12, 8.71], [0.64, 4.64, 8.58], [4.06, 6.67, 8.58], [2.84, 10.19, 8.72], [3.63, 3.0, 9.76], [1.07, 8.3, 9.76], [1.73, 4.6, 10.75], [0.58, 1.07, 10.79], [4.13, 10.23, 10.8], [2.97, 6.7, 10.75], [2.35, 0.0, 12.53], [4.7, 5.65, 12.53], [4.11, 1.07, 14.29], [2.94, 4.58, 14.29], [1.76, 6.73, 14.29], [0.59, 10.24, 14.29], [1.18, 2.83, 15.36], [3.53, 8.48, 15.36], [4.11, 4.58, 16.43], [2.94, 1.07, 16.43], [1.76, 10.24, 16.43], [0.59, 6.73, 16.43], [4.7, 0.0, 18.19], [2.35, 5.65, 18.19], [1.76, 1.07, 19.94], [0.59, 4.58, 19.94], [4.11, 6.73, 19.94], [2.94, 10.24, 19.94], [3.53, 2.83, 21.01], [1.18, 8.48, 21.01], [1.76, 4.58, 22.08], [0.59, 1.07, 22.08], [4.11, 10.24, 22.08], [2.94, 6.73, 22.08], [2.37, 0.09, 23.94], [4.61, 5.48, 23.8], [4.03, 1.22, 25.83], [2.86, 4.6, 25.63], [1.76, 6.75, 25.37], [0.61, 10.38, 25.79], [1.23, 2.83, 26.93], [3.38, 8.73, 26.31], [4.21, 4.68, 27.69], [2.92, 1.09, 28.09], [1.81, 10.26, 28.01], [0.49, 6.83, 27.43], [2.68, 7.29, 28.86], [0.02, 11.26, 7.24], [6.56, 1.12, 8.71], [5.34, 4.64, 8.58], [8.76, 6.67, 8.58], [7.54, 10.19, 8.72], [8.33, 3.0, 9.76], [5.77, 8.3, 9.76], [6.44, 4.6, 10.75], [5.28, 1.07, 10.79], [8.83, 10.23, 10.8], [7.67, 6.7, 10.75], [7.05, 0.0, 12.53], [9.4, 5.65, 12.53], [8.81, 1.07, 14.29], [7.64, 4.58, 14.29], [6.46, 6.73, 14.29], [5.29, 10.24, 14.29], [5.88, 2.83, 15.36], [8.23, 8.48, 15.36], [8.81, 4.58, 16.43], [7.64, 1.07, 16.43], [6.46, 10.24, 16.43], [5.29, 6.73, 16.43], [9.4, 0.0, 18.19], [7.05, 5.65, 18.19], [6.46, 1.07, 19.94], [5.29, 4.58, 19.94], [8.81, 6.73, 19.94], [7.64, 10.24, 19.94], [8.23, 2.83, 21.01], [5.88, 8.48, 21.01], [6.46, 4.58, 22.08], [5.29, 1.07, 22.08], [8.81, 10.24, 22.08], [7.64, 6.73, 22.08], [7.1, 0.11, 23.9], [9.38, 5.57, 23.77], [8.82, 1.17, 25.75], [7.59, 4.6, 25.47], [6.45, 6.77, 25.28], [5.25, 10.46, 25.66], [5.95, 2.84, 26.8], [8.14, 8.58, 26.45], [8.8, 4.67, 27.62], [7.69, 1.15, 27.94], [6.55, 10.32, 27.75], [5.18, 6.88, 27.34], [7.11, 6.29, 28.9], [3.54, 6.58, 40.74], [1.21, 6.58, 40.76], [7.91, 6.58, 40.25], [0.69, 2.4, 40.31], [0.69, 10.77, 40.31], [7.37, 10.06, 39.75], [7.37, 3.1, 39.75], [0.09, 8.5, 39.83], [0.08, 4.67, 39.84], [6.25, 6.58, 38.55], [3.85, 6.58, 38.34], [1.09, 6.59, 37.98], [8.09, 8.09, 37.9], [8.09, 5.07, 37.9], [0.69, 9.99, 37.56], [0.69, 3.17, 37.56], [2.81, 8.47, 37.27], [2.81, 4.69, 37.27], [8.75, 6.58, 36.12], [6.32, 6.58, 36.08], [3.58, 6.58, 35.62], [1.17, 8.08, 35.57], [1.17, 5.08, 35.57], [7.86, 4.37, 35.16], [7.9, 8.85, 35.21], [0.56, 2.8, 35.01], [0.55, 10.39, 34.98], [1.92, 6.57, 33.79], [8.89, 6.61, 33.72], [6.14, 6.64, 33.28], [8.42, 2.38, 33.2], [8.41, 10.81, 33.11], [1.04, 4.36, 32.87], [1.05, 8.92, 32.94], [7.76, 8.52, 32.79], [7.74, 4.66, 32.68], [9.2, 1.07, 31.19], [1.95, 6.8, 31.37], [8.69, 6.25, 30.99], [6.51, 8.13, 30.83], [6.07, 4.95, 30.99], [8.14, 10.35, 30.32], [8.49, 3.37, 30.59], [0.11, 8.47, 30.75], [1.06, 4.71, 30.45], [8.24, 0.93, 40.74], [5.91, 0.93, 40.76], [3.21, 0.93, 40.25], [5.39, 8.05, 40.31], [5.39, 5.12, 40.31], [2.67, 4.41, 39.75], [2.67, 8.76, 39.75], [4.79, 2.84, 39.83], [4.79, 10.32, 39.84], [1.55, 0.93, 38.55], [8.55, 0.93, 38.34], [5.79, 0.93, 37.98], [3.39, 2.44, 37.9], [3.39, 10.73, 37.9], [5.39, 4.33, 37.56], [5.39, 8.83, 37.56], [7.51, 2.82, 37.27], [7.51, 10.35, 37.27], [4.05, 0.93, 36.12], [1.62, 0.92, 36.08], [8.28, 0.92, 35.62], [5.88, 2.43, 35.57], [5.87, 10.74, 35.57], [3.13, 10.07, 35.12], [3.18, 3.15, 35.14], [5.27, 8.48, 35.02], [5.25, 4.72, 34.96], [6.57, 0.91, 33.71], [4.15, 0.91, 33.58], [1.42, 0.89, 33.13], [3.73, 8.08, 33.25], [3.75, 5.13, 33.03], [5.73, 10.03, 32.79], [5.7, 3.14, 32.98], [3.03, 2.83, 32.68], [3.05, 10.37, 32.49], [4.52, 6.76, 31.27], [6.6, 1.17, 31.2], [3.94, 0.66, 30.47], [1.78, 2.43, 30.71], [1.45, 10.56, 30.61], [3.44, 4.75, 30.11], [3.87, 9.03, 30.63], [4.88, 2.86, 30.7], [5.73, 10.4, 30.1]], "relaxed_positions_A": [[4.72, 11.26, 7.24], [1.86, 1.12, 8.71], [0.64, 4.64, 8.58], [4.06, 6.67, 8.58], [2.84, 10.19, 8.72], [3.63, 3.0, 9.76], [1.07, 8.3, 9.76], [1.73, 4.6, 10.75], [0.58, 1.07, 10.79], [4.13, 10.23, 10.8], [2.97, 6.7, 10.75], [2.35, 0.0, 12.53], [4.7, 5.65, 12.53], [4.11, 1.07, 14.29], [2.94, 4.58, 14.29], [1.76, 6.73, 14.29], [0.59, 10.24, 14.29], [1.18, 2.83, 15.36], [3.53, 8.48, 15.36], [4.11, 4.58, 16.43], [2.94, 1.07, 16.43], [1.76, 10.24, 16.43], [0.59, 6.73, 16.43], [4.7, 0.0, 18.19], [2.35, 5.65, 18.19], [1.76, 1.07, 19.94], [0.59, 4.58, 19.94], [4.11, 6.73, 19.94], [2.94, 10.24, 19.94], [3.53, 2.83, 21.01], [1.18, 8.48, 21.01], [1.76, 4.58, 22.08], [0.59, 1.07, 22.08], [4.11, 10.24, 22.08], [2.94, 6.73, 22.08], [2.37, 0.07, 23.93], [4.61, 5.46, 23.79], [4.06, 1.23, 25.81], [2.84, 4.6, 25.62], [1.73, 6.76, 25.35], [0.61, 10.38, 25.81], [1.23, 2.8, 26.97], [3.36, 8.73, 26.23], [4.19, 4.7, 27.68], [2.97, 1.08, 28.1], [1.83, 10.26, 28.04], [0.5, 6.85, 27.45], [2.71, 7.27, 28.85], [0.02, 11.26, 7.24], [6.56, 1.12, 8.71], [5.34, 4.64, 8.58], [8.76, 6.67, 8.58], [7.54, 10.19, 8.72], [8.33, 3.0, 9.76], [5.77, 8.3, 9.76], [6.44, 4.6, 10.75], [5.28, 1.07, 10.79], [8.83, 10.23, 10.8], [7.67, 6.7, 10.75], [7.05, 0.0, 12.53], [9.4, 5.65, 12.53], [8.81, 1.07, 14.29], [7.64, 4.58, 14.29], [6.46, 6.73, 14.29], [5.29, 10.24, 14.29], [5.88, 2.83, 15.36], [8.23, 8.48, 15.36], [8.81, 4.58, 16.43], [7.64, 1.07, 16.43], [6.46, 10.24, 16.43], [5.29, 6.73, 16.43], [9.4, 0.0, 18.19], [7.05, 5.65, 18.19], [6.46, 1.07, 19.94], [5.29, 4.58, 19.94], [8.81, 6.73, 19.94], [7.64, 10.24, 19.94], [8.23, 2.83, 21.01], [5.88, 8.48, 21.01], [6.46, 4.58, 22.08], [5.29, 1.07, 22.08], [8.81, 10.24, 22.08], [7.64, 6.73, 22.08], [7.1, 0.1, 23.87], [9.37, 5.56, 23.75], [8.81, 1.19, 25.72], [7.56, 4.63, 25.45], [6.44, 6.82, 25.26], [5.26, 10.46, 25.66], [5.95, 2.86, 26.86], [8.14, 8.6, 26.46], [8.79, 4.67, 27.59], [7.72, 1.18, 27.93], [6.56, 10.35, 27.8], [5.18, 6.92, 27.36], [7.13, 6.29, 28.89], [3.54, 6.6, 40.75], [1.22, 6.6, 40.77], [7.92, 6.61, 40.26], [0.69, 2.42, 40.32], [0.69, 10.79, 40.32], [7.38, 10.08, 39.76], [7.37, 3.13, 39.76], [0.09, 8.52, 39.84], [0.09, 4.69, 39.85], [6.25, 6.6, 38.56], [3.85, 6.6, 38.35], [1.09, 6.61, 37.99], [8.09, 8.11, 37.91], [8.1, 5.1, 37.91], [0.7, 10.01, 37.57], [0.69, 3.19, 37.57], [2.81, 8.5, 37.28], [2.81, 4.71, 37.29], [8.75, 6.6, 36.14], [6.32, 6.6, 36.09], [3.58, 6.6, 35.63], [1.18, 8.1, 35.58], [1.17, 5.1, 35.58], [7.87, 4.39, 35.15], [7.89, 8.85, 35.2], [0.57, 2.82, 35.03], [0.56, 10.4, 35.01], [1.94, 6.59, 33.8], [8.91, 6.64, 33.72], [6.15, 6.63, 33.29], [8.48, 2.39, 33.21], [8.43, 10.79, 33.14], [1.05, 4.38, 32.89], [1.13, 8.98, 32.97], [7.73, 8.51, 32.76], [7.8, 4.68, 32.67], [9.16, 1.05, 31.2], [1.95, 6.8, 31.39], [8.68, 6.26, 30.99], [6.45, 8.1, 30.84], [6.09, 4.97, 30.99], [8.12, 10.3, 30.38], [8.46, 3.38, 30.62], [0.16, 8.47, 30.83], [1.05, 4.7, 30.45], [8.24, 0.95, 40.75], [5.92, 0.95, 40.77], [3.22, 0.95, 40.26], [5.39, 8.07, 40.32], [5.39, 5.14, 40.32], [2.68, 4.43, 39.76], [2.67, 8.78, 39.76], [4.79, 2.86, 39.84], [4.79, 10.35, 39.85], [1.55, 0.95, 38.56], [8.55, 0.95, 38.35], [5.79, 0.95, 37.99], [3.39, 2.46, 37.91], [3.4, 10.75, 37.91], [5.4, 4.35, 37.57], [5.39, 8.85, 37.57], [7.51, 2.84, 37.28], [7.51, 10.37, 37.29], [4.05, 0.95, 36.14], [1.62, 0.94, 36.09], [8.28, 0.94, 35.63], [5.88, 2.45, 35.58], [5.88, 10.76, 35.58], [3.15, 10.09, 35.12], [3.18, 3.16, 35.13], [5.27, 8.5, 35.04], [5.25, 4.74, 34.99], [6.6, 0.93, 33.74], [4.19, 0.95, 33.59], [1.45, 0.87, 33.13], [3.76, 8.09, 33.26], [3.75, 5.12, 33.04], [5.76, 10.03, 32.82], [5.8, 3.21, 33.01], [3.03, 2.82, 32.64], [3.1, 10.41, 32.5], [4.48, 6.75, 31.27], [6.6, 1.14, 31.26], [3.92, 0.69, 30.53], [1.73, 2.41, 30.71], [1.46, 10.55, 30.63], [3.44, 4.74, 30.11], [3.84, 9.04, 30.65], [4.9, 2.88, 30.76], [5.7, 10.41, 30.1]], "largest_force_eV_per_A": 0.026}, "notes_on_the_results": {"warnings": ["The slab of CdAs₂ carries a field, by which its levels are put 0.14 eV lower at the interface than in its middle. The values are less sure for that.", "Alone, the slab of CdAs₂ has states deep in its gap, as a face that isn't fully reconstructed does. Its bare levels, the dipole and the work may therefore be far from a real surface's, and so may the line-up where the crystals hardly bond.", "The joined cell has rearranged, moving an atom of Cd in CdAs₂ by 1.8 Å, and another search could end elsewhere."]}, "run_times": ["structure search with the learned potential PET-MAD and D3 (186 atoms): 500 s on 16 vCPUs (AMD EPYC).", "r²SCAN+rVV10 potentials and edges of a bulk crystal in our DFT code (6 atoms): 7 s on 16 vCPUs (AMD EPYC).", "HSE06 band edges of a bulk crystal in our DFT code (6 atoms): 24 s on 16 vCPUs (AMD EPYC).", "r²SCAN+rVV10 relaxation of a slab in our DFT code, 3 runs (90 to 186 atoms): 67 to 1,057 s each on 16 vCPUs (AMD EPYC, Intel Xeon).", "r²SCAN+rVV10 single point of a slab in our DFT code (186 atoms): 293 s on 60 vCPUs (AMD EPYC).", "r²SCAN+rVV10 single point of a slab in our DFT code, 2 runs (90 to 96 atoms): 169 to 353 s each on 16 vCPUs (AMD EPYC, Intel Xeon)."]}